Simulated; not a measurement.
{"formula": "Gd5Lu3O12", "space_group": "I2_12_12_1", "property": "magnetic ground state among collinear orders", "method": {"name": "r²SCAN", "program": "dft", "known_error": "On compounds whose moments are Gd's in our tests, it told rightly whether a magnet has a net moment or is an antiferromagnet in 74 of 88, and gave a net moment to 14 of the 68 antiferromagnets. Its competing phases and elements may have used one too. Put on one zero, their energies agreed within 0.13 meV per atom in nine of ten, but about one magnetic run in fifty ended in another state."}, "notes": ["The moments are spins alone, and a site's is that within a sphere whose radius is about 0.4 of its atom's shortest bond.", "A label such as Gd1 counts that element's sites, in the structure's order.", "The gap in r²SCAN is typically 20 to 30% too narrow, by our tests."], "caution": "Some of these results are doubtful; see the notes after them.", "values": {"magnetic_order": "ferrimagnetic", "kind_of_order_is_decided_in_this_method": false, "net_moment_μB_per_formula_unit": 7.0, "magnetisation_T": 0.27, "site_moments_μB": {"Gd1": 6.85, "Gd2": 6.85, "Gd3": -6.84, "Gd4": -6.85, "Gd5": 6.85}, "list_of_orders": [{"order": "the ground state's order (spins opposed in all of the Gd3–Gd5 pairs at 3.54 Å, all of the Gd1–Gd3 pairs at 3.54 Å, all of the Gd2–Gd4 pairs at 3.55 Å, all of the Gd1–Gd4 pairs at 3.55 Å and all of the Gd4–Gd5 pairs at 5.29 Å)", "energy_meV_per_magnetic_atom": -3.8}, {"order": "spins opposed in half of the Gd3–Gd5 pairs at 3.54 Å, all of the Gd1–Gd3 pairs at 3.54 Å, all of the Gd2–Gd4 pairs at 3.55 Å, all of the Gd1–Gd4 pairs at 3.55 Å and half of the Gd4–Gd5 pairs at 5.29 Å", "energy_meV_per_magnetic_atom": -3.6}, {"order": "spins opposed in all of the Gd3–Gd5 pairs at 3.54 Å, all of the Gd1–Gd3 pairs at 3.54 Å, half of the Gd2–Gd4 pairs at 3.55 Å, all of the Gd1–Gd4 pairs at 3.55 Å and all of the Gd4–Gd5 pairs at 5.29 Å", "energy_meV_per_magnetic_atom": -3.6}, {"order": "parallel spins", "energy_meV_per_magnetic_atom": 0}]}, "structure": {"cell": {"a": 10.626, "b": 10.629, "c": 10.655}, "sites": [["Gd", "4a", 0.0332, 0, 0.25], ["Gd", "4b", 0.25, 0.4687, 0], ["Gd", "4b", 0.25, 0.9666, 0], ["Gd", "4c", 0, 0.25, 0.0314], ["Gd", "4c", 0, 0.25, 0.5353], ["Lu", "4a", 0.5344, 0, 0.25], ["Lu", "8d", 0.2475, 0.2498, 0.7514], ["O", "8d", 0.1081, 0.3505, 0.876], ["O", "8d", 0.1137, 0.1558, 0.3782], ["O", "8d", 0.1181, 0.1088, 0.6575], ["O", "8d", 0.1226, 0.3877, 0.1541], ["O", "8d", 0.1534, 0.379, 0.6152], ["O", "8d", 0.155, 0.1223, 0.1116]], "relaxed_in": "r²SCAN", "starting_structure": "a guess, made by putting other elements into another crystal's structure, and relaxing or resizing it with learned potentials"}, "ground_state": {"method": "r²SCAN", "program": "dft", "energy_above_hull_meV_per_atom": 9}, "notes_on_the_results": {"notes": ["By their coarse meshes of k-points, the list's energies can be several meV off.", "The magnetic order is undecided, since the lowest states are too close to rank with confidence. One of them has opposed spins and no net moment, and the values are for another. Spins are opposed in all of the Gd3–Gd5 pairs at 3.54 Å and in all of the Gd1–Gd3 pairs at 3.54 Å.", "This is the lowest state found from 87 collinear starts. The list's distances and energies, per Gd, are from rougher runs with fewer k-points, on the structure relaxed from parallel spins. With the full k-points, and relaxed only where that promised a gain, this state lies 3.8 meV per Gd below parallel spins. Relaxing this order promised next to no gain, so its structure is the one to which the parallel start relaxed. The list leaves out further states, from −3.5 up."]}}